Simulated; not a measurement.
{"formula": "La3AgGeTe7", "space_group": "P6_3", "property": "orbital make-up of the electronic states", "method": {"name": "r²SCAN+rVV10, with Löwdin's projections of the states", "program": "our DFT code", "known_error": "In our tests on 61 crystals, our DFT code and VASP agreed within 0.05 eV on a centre and 1 point on a share nine times in ten, but another choice of orbitals often changes a share by 10 to 60% of itself, and typically moves a centre by 0.1 eV, or by 0.3 for an early metal's d and 0.7 for a metal's p."}, "notes": ["Our DFT code projects the states on free atoms' orbitals, made orthogonal by Löwdin's method, and our own script averages over energy, so counts and shares are approximate.", "A shell's centre is the mean energy of the middle 80% of its filled states, over all its element's atoms, and its marks are the means around their 10% and 90% points. Its count includes its share of the bonds, so a formally empty shell has one too.", "Energies are from the valence-band top, and states are counted down to −12 eV, or −17 for La 5d, Ge 4s, Ge 4p, Te 5s and Te 5p. A shell may have gaps between its marks, so its centre is a mean and needn't be a level. Weight in a distant band can pull a mark far out, and the centre too.", "The shares of the highest filled and the lowest empty state are means over any states that are degenerate with them. Those within 0.3 eV can differ, since a flatter band nearby can outweigh that state.", "The rest of the states lies in shells that aren't named, such as most elements' outer s, or in no orbital, as between the atoms. Most metals' empty p shells aren't projected on, so their neighbours' counts and shares take in part of that weight.", "The d shell of La is wide enough to take in part of the neighbours' states, so its weight in the filled states can be too high.", "The f shell of La is empty in the free atom, so its count is mixed in from other states, and its weight in the filled states depends much on the projection.", "r²SCAN puts the empty f levels of La too low, so their share of the lowest empty states can be too high.", "These states are calculated without spin–orbit coupling, which would split Te 5p.", "The remaining notes are on the crystal's structure and ground state.", "r²SCAN+rVV10 puts Cu's and Ag's filled d levels too high, so such a compound's gap is typically 0.6 to 1.1 eV too narrow, and can close.", "With spin–orbit coupling a gap in r²SCAN+rVV10 is usually too narrow, so it needn't be nearer the real one than the gap without."], "caution": "The crystal's structure or ground state is in some doubt; see the notes after the results.", "values": {"filled_shells": {"Ag 4d": {"electrons_per_atom": 9.8, "centre_eV": -4.27, "lower_mark_eV": -4.7, "upper_mark_eV": -2.7}, "La 5d": {"electrons_per_atom": 1.9, "centre_eV": null, "lower_mark_eV": null, "upper_mark_eV": -0.9}, "La 4f": {"electrons_per_atom": 0.2, "centre_eV": -1.35, "lower_mark_eV": -4.0, "upper_mark_eV": -0.4}, "Ge 4s": {"electrons_per_atom": 1.4, "centre_eV": -9.3, "lower_mark_eV": -12.4, "upper_mark_eV": -5.8}, "Ge 4p": {"electrons_per_atom": 2.4, "centre_eV": null, "lower_mark_eV": null, "upper_mark_eV": -1.8}, "Te 5s": {"electrons_per_atom": 1.7, "centre_eV": -10.77, "lower_mark_eV": -11.7, "upper_mark_eV": -8.2}, "Te 5p": {"electrons_per_atom": 4.4, "centre_eV": -2.22, "lower_mark_eV": -4.3, "upper_mark_eV": -0.7}}, "shares_within_0.3_eV_of_the_valence_band_top_percent": {"Te 5p": 81, "La 5d": 7, "La 4f": 4, "Ag 4d": 2, "Ge 4p": 2, "Te 5s": 1, "the rest": 3}, "shares_within_0.3_eV_of_the_conduction_band_bottom_percent": {"Te 5p": 47, "Ge 4s": 20, "La 5d": 13, "La 4f": 8, "Te 5s": 3, "Ge 4p": 1, "the rest": 7}, "shares_of_the_highest_filled_state_percent": {"Te 5p": 84, "La 5d": 7, "Ge 4p": 3, "La 4f": 2, "Te 5s": 1, "the rest": 3}, "shares_of_the_lowest_empty_state_percent": {"Te 5p": 47, "Ge 4s": 23, "La 5d": 10, "La 4f": 7, "Te 5s": 3, "Ge 4p": 1, "the rest": 9}}, "structure": {"cell": {"a": 11.553, "c": 6.587}, "sites": [["Ag", "2a", 0, 0, 0], ["La", "6c", 0.1305, 0.3562, 0.0337], ["Ge", "2b", "1/3", "2/3", 0.621], ["Te", "2b", "1/3", "2/3", 0.2329], ["Te", "6c", 0.0987, 0.2679, 0.5202], ["Te", "6c", 0.0965, 0.5791, 0.7795]], "relaxed_in": "r²SCAN+rVV10", "starting_structure": "a guess, made by putting other elements into another crystal's structure, and relaxing or resizing it with learned potentials"}, "ground_state": {"method": "r²SCAN+rVV10", "program": "our DFT code", "energy_above_hull_meV_per_atom": 4, "magnetic_order": "none"}, "notes_on_the_results": {"notes": ["Part of La 5d lies far down, among the s bands, which pull its lower mark down to −9.0 eV, and can pull its centre too, which comes out at −2.75 eV, so neither is given as a value.", "Part of Ge 4p lies far down, among the s bands, which pull its lower mark down to −11.0 eV, and can pull its centre too, which comes out at −4.77 eV, so neither is given as a value.", "The remaining notes are on the crystal's structure and ground state.", "The ground state's band edges weren't searched for again with spin–orbit coupling, so its gap with that may be too wide."]}, "run_times": {"this_property": ["Our DFT code, r²SCAN+rVV10 single point with density of states (24 atoms, 45 k-points, 324-point k-mesh for the density of states): 2.7 min on 16 vCPUs (AMD EPYC)."]}}